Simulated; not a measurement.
{"series": "Pairs of a vacancy of O with a defect on a site of Al in α-Al2O3, at the charge +1", "what_changes": "the partner", "about": "These values are gathered from the members' own records, and the series may have further members that aren't given here. A pair of members is compared in the methods that have both. The methods disagree on it if two put it in opposite orders, each by more than any stated margin, and it's otherwise too close to tell if one is within that margin. Signs are counted likewise. A percentage is null where the mean size is within the margin. Agreement between methods doesn't show that they're right.", "quantities": [{"quantity": "the relaxation volume with the Fermi level tied to the conduction band's edge, in Å³", "methods_and_checks": ["Plane-wave PAW DFT, from supercells' stresses, with each method on its own lattice. Against measurements, and as a share of their mean size, HSE06 missed the volumes of 12 dopants in Si, Ge, GaAs and diamond by 20% on average, the pressure shifts of 16 levels in Si, Ge, GaAs and InP by 19%, and the traceless dipoles of 6 defects in Si and diamond by 26%, with every clear sign right. Most of those levels' shifts are largely the band's own. No other host was checked, and so no oxide or nitride."], "members": [{"member": "C on a site of Al", "HSE06": 9.6, "DD-r²SCAN": 9.2, "r²SCAN": 9.3}, {"member": "Ca on a site of Al", "HSE06": 17.8, "DD-r²SCAN": 17.3, "r²SCAN": 17.5}, {"member": "Ge on a site of Al", "HSE06": 9.5, "DD-r²SCAN": 9.0, "r²SCAN": 9.5}, {"member": "Hf on a site of Al", "HSE06": 14.8, "DD-r²SCAN": 14.5, "r²SCAN": 14.4}, {"member": "La on a site of Al", "HSE06": 22.1, "DD-r²SCAN": 21.9, "r²SCAN": 22.1}, {"member": "Mg on a site of Al", "HSE06": 13.8, "DD-r²SCAN": 13.4, "r²SCAN": 13.6}, {"member": "Si on a site of Al", "HSE06": 5.3, "DD-r²SCAN": 5.0, "r²SCAN": 5.2}, {"member": "Y on a site of Al", "HSE06": 17.8, "DD-r²SCAN": 17.4, "r²SCAN": 17.6}, {"member": "Zn on a site of Al", "HSE06": 14.1, "DD-r²SCAN": 13.6, "r²SCAN": 13.5}, {"member": "a vacancy of Al", "HSE06": 12.9, "DD-r²SCAN": 12.6, "r²SCAN": 11.6, "HSEsol": 12.4}], "agreement": {"margin": 0.7, "all methods": {"on_each_member's_sign": {"agree": 10, "disagree": 0}, "on_each_pair's_order": {"agree": 41, "disagree": 0, "too_close_to_tell": 4}}, "DD-r²SCAN against HSE06": {"on_each_member's_sign": {"agree": 10, "disagree": 0}, "on_each_pair's_order": {"agree": 41, "disagree": 0, "too_close_to_tell": 4}, "mean_difference": -0.38, "mean_absolute_difference_as_percent_of_the_mean_size": 2.8, "mean_absolute_difference_in_changes_between_members_as_percent_of_their_mean_size": 2.1}, "r²SCAN against HSE06": {"on_each_member's_sign": {"agree": 10, "disagree": 0}, "on_each_pair's_order": {"agree": 41, "disagree": 0, "too_close_to_tell": 4}, "mean_difference": -0.34, "mean_absolute_difference_as_percent_of_the_mean_size": 2.5, "mean_absolute_difference_in_changes_between_members_as_percent_of_their_mean_size": 6.9}}}]}